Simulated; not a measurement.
{"formula": "Sr3RhCmO6", "space_group": "R-3c", "property": "effective masses", "method": {"name": "r²SCAN without spin–orbit coupling or phonons, as the bare bands' conductivity masses, averaged over each edge's carriers at 300 K", "program": "The DFT code and BoltzTraP2 26.3.1"}, "notes": ["A carrier's mass is the harmonic mean over directions.", "The distance to the next band is the least at one k-point, among the states within 0.1 eV of the edge.", "The moments are held in their order, which a real crystal may have lost at 300 K. Another order, even of nearly the same energy, can halve or double a heavy mass.", "In reality an actinide's 5f bands are much changed by spin–orbit coupling and by correlation, which are left out, so the figures for any edge that is made of them are only a rough guide.", "Coordinates of k are in the reciprocal axes of the conventional cell.", "The remaining notes are on the crystal's structure and ground state.", "Nearly all the compounds of Cm from which the hull is built are copies of like elements' compounds, so a missing competing phase is likelier than usual.", "The gap in r²SCAN is typically 20 to 30% too narrow, by our tests.", "r²SCAN can choose the wrong magnetic order, or give one to a crystal that really has none."], "caution": "Some of these results are doubtful; see the notes after them.", "values": {"electron_mass_mₑ": 5.6, "electron_masses_by_direction_mₑ": {"in the ab plane": 5.7, "along c": 5.3}, "electron_density_of_states_mass_mₑ": 13, "effective_density_of_conduction_states_at_300_K_per_cm3": 1.1e+21, "conduction_bottom_at": "near k = (0.54, 0, 0.36)", "distance_to_the_next_conduction_band_of_its_spin_eV": 0.0, "hole_mass_mₑ": 3.4, "hole_masses_by_direction_mₑ": {"in the ab plane": 5.0, "along c": 2.1}, "hole_density_of_states_mass_mₑ": 3.0, "effective_density_of_valence_states_at_300_K_per_cm3": 1.3e+20, "valence_top_at": "Γ", "distance_to_the_next_valence_band_of_its_spin_eV": 0.19}, "structure": {"cell": {"a": 9.807, "c": 11.525}, "sites": [["Sr", "18e", 0.37, 0, 0.25], ["Rh", "6b", 0, 0, 0], ["Cm", "6a", 0, 0, 0.25], ["O", "36f", 0.0233, 0.1818, 0.3915]], "relaxed_in": "r²SCAN", "starting_structure": "a guess, made by putting other elements into another crystal's structure, with its cell estimated from like compounds, by learned potentials and a fit to DFT's volumes"}, "ground_state": {"method": "r²SCAN", "program": "dft", "energy_above_hull_meV_per_atom": 0, "magnetic_order": "antiferromagnetic"}, "notes_on_the_results": {"on_the_method": {"known_error": "We have no test on magnets or on bands as narrow as its electrons' and holes', whose masses depend strongly on the functional, and whose real carriers often hop as small polarons."}}, "run_times": {"this_property": ["r²SCAN single point with band energies, 6 runs (22 atoms, 128 k-points, spin-polarised): from 19 s (bands at 1 k-point) to 5.1 min (bands at 177 k-points) on 16 vCPUs, summing to 18 min.", "BoltzTraP2, band interpolation and Boltzmann transport (22 atoms, 20 bands, 371 irreducible k-points): 7 s on 4 vCPUs (AMD EPYC).", "Together these used 4.7 vCPU-hours."]}}